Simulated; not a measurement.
{"formula": "Tl5Mg3Br12", "space_group": "P-62m", "property": "plasma frequency and Fermi velocity", "method": {"name": "r²SCAN+rVV10", "program": "The DFT code and BoltzTraP2 26.3.1", "known_error": "In our tests on 28 metals, its plasma frequencies missed the measured ones by 13% in the median and were mostly too high, most of all in the magnets Fe and FeSn, at 1.7 and 2.6 times the measured."}, "notes": ["BoltzTraP2 interpolated the bands from 96 irreducible k-points. The sums over the Fermi surface are at 300 K, without spin–orbit coupling. The plasma frequency is Drude's, unscreened. All electrons are taken to have one mean free path λ, which isn't calculated. Correlations that make electrons heavier are left out."], "caution": "The crystal's structure or ground state is in some doubt; see the notes after the results.", "values": {"plasma_frequency_eV": 1.2, "rms_fermi_velocity_1e5_m_per_s": 2.26, "resistivity_times_mean_free_path_1e-16_ohm_m2": 87.1, "lowest_plasma_frequency_eV": 0.88, "highest_plasma_frequency_eV": 1.67, "resistivity_times_mean_free_path_along_best_axis_1e-16_ohm_m2": 52.6, "resistivity_times_mean_free_path_along_worst_axis_1e-16_ohm_m2": 129}, "structure": {"cell": {"a": 13.136, "c": 3.989}, "sites": [["Tl", "2c", "1/3", "2/3", 0], ["Tl", "3f", 0.2815, 0, 0], ["Mg", "3g", 0.669, 0, 0.5], ["Br", "3f", 0.534, 0, 0], ["Br", "3f", 0.8113, 0, 0], ["Br", "6k", 0.2093, 0.4462, 0.5]], "relaxed_in": "r²SCAN+rVV10", "starting_structure": "a guess, made by putting other elements into a known structure and scaling its cell"}, "ground_state": {"method": "r²SCAN+rVV10", "program": "dft", "energy_above_hull_meV_per_atom": 41, "magnetic_order": "none"}, "notes_on_the_results": {"notes": ["The plasma frequency is 0.88 eV in the ab plane and 1.67 along c, with a root mean square of 1.20. On their own k-mesh, these sums have 0.32 states per eV and atom at the Fermi level.", "The resistivity times λ is 129 × 10⁻¹⁶ Ω m² in the ab plane and 52.6 along c, with a harmonic mean of 87.1.", "The remaining notes are on the crystal's structure and ground state.", "In our runs, under 1% of the halogen-rich crystals that began from a measured structure were metals without moments. So the real crystal may distort, split its valences or take moments, and have a gap, though HSE06 seldom opened one in such a metal's own structure."]}, "run_times": {"this_property": ["r²SCAN+rVV10 single point with band energies, 5 runs (20 atoms, 90 k-points): from 22 s (bands at 28 k-points) to 2.1 min (bands at 320 k-points) on 16 vCPUs (Intel Xeon), summing to 5.7 min.", "BoltzTraP2, band interpolation and Boltzmann transport, 3 runs (20 atoms, 5 bands): from 3 s (28 irreducible k-points) to 3 s (96 irreducible k-points) on 4 vCPUs (Intel Xeon), summing to 9 s.", "Together these used 91 vCPU-minutes."]}}